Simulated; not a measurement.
{"series": "Ordered monolayers: R = butyl; R–PO(OH)₂ → RPO₃* + H₂", "what_changes": "the face", "about": "These values are gathered from the members' own records, and the series may have further members that aren't given here. A pair of members is compared in the methods that have both. The methods disagree on it if two put it in opposite orders, each by more than any stated margin, and it's otherwise too close to tell if one is within that margin. Signs are counted likewise. A percentage is null where the mean size is within the margin. Agreement between methods doesn't show that they're right.", "quantities": [{"quantity": "the energy of the equation, per molecule, in eV", "methods_and_checks": ["Plane-wave PAW DFT in VASP 6.6.1, at 0 K with no vibrations. rev-vdW-DF2 relaxed the structures, and r²SCAN+rVV10, optB88-vdW and BEEF-vdW are single points on those. Each member's value is that of its density nearest to close packing, of up to three, leaving out any so crowded that a sparser layer is over 0.1 eV lower per molecule and lower even per area, and if possible any with an unbound molecule. Its note gives that density, which also moves its values. These calculations missed our marks against measured monolayers, as their changes of work function are off by 69 to 87%, mostly too negative, and their energies are unchecked. A second, harder search of 55 random layers found a packing over 0.1 eV lower for 3 of them, by up to 0.3 eV (16%). It moved their changes of work function, which depend strongly on the packing, by about 0.14 eV (12%) on average, and by up to 1.6 eV."], "members": [{"member": "bare Ag(111)", "note": "At 3.47 molecules per nm².", "rev-vdW-DF2": -0.16, "r²SCAN+rVV10": -0.5, "optB88-vdW": -0.49, "BEEF-vdW": -0.02}, {"member": "bare Al(111)", "note": "At 4.84 molecules per nm². This slab is thin: in single points with six more planes, three layers bound 0.05 to 0.14 eV (3 to 4%) more weakly, and their changes of work function were up to 0.1 eV (8%) more negative. The molecules have pulled 1 Al a cell out of the face, so they may go on to etch it.", "rev-vdW-DF2": -4.15, "r²SCAN+rVV10": -4.3, "optB88-vdW": -4.73, "BEEF-vdW": -3.91}, {"member": "bare Au(111)", "note": "At 3.92 molecules per nm².", "rev-vdW-DF2": 0.95, "r²SCAN+rVV10": 0.89, "optB88-vdW": 0.76, "BEEF-vdW": 1.48}, {"member": "bare Co(0001)", "note": "At 4.76 molecules per nm².", "rev-vdW-DF2": -1.69, "r²SCAN+rVV10": -2.19, "optB88-vdW": -1.99, "BEEF-vdW": -1.14}, {"member": "bare Cu(100)", "note": "At 3.94 molecules per nm².", "rev-vdW-DF2": -1.54, "r²SCAN+rVV10": -1.98, "optB88-vdW": -1.82, "BEEF-vdW": -1.09}, {"member": "bare Cu(111)", "note": "At 4.55 molecules per nm².", "rev-vdW-DF2": -0.87, "r²SCAN+rVV10": -1.19, "optB88-vdW": -1.2, "BEEF-vdW": -0.45}, {"member": "bare Mo(110)", "note": "At 4.77 molecules per nm².", "rev-vdW-DF2": -3.43, "r²SCAN+rVV10": -3.61, "optB88-vdW": -3.69, "BEEF-vdW": -2.91}, {"member": "bare NiAl(110)", "note": "At 3.46 molecules per nm². The molecules have pulled 1 Al a cell out of the face, so they may go on to etch it.", "rev-vdW-DF2": -3.15, "r²SCAN+rVV10": -3.2, "optB88-vdW": -3.56, "BEEF-vdW": -2.8}, {"member": "bare Pt(111)", "note": "At 5.00 molecules per nm².", "rev-vdW-DF2": -0.07, "r²SCAN+rVV10": -0.3}, {"member": "bare Rh(111)", "note": "At 4.60 molecules per nm².", "rev-vdW-DF2": -1.06, "r²SCAN+rVV10": -1.29, "optB88-vdW": -1.3, "BEEF-vdW": -0.41}, {"member": "bare Ru(0001)", "note": "At 4.54 molecules per nm².", "rev-vdW-DF2": -2.2, "r²SCAN+rVV10": -2.42, "optB88-vdW": -2.4}, {"member": "bare RuAl(110)", "note": "At 3.19 molecules per nm². The molecules have pulled 1 Al a cell out of the face, so they may go on to etch it.", "rev-vdW-DF2": -2.81, "r²SCAN+rVV10": -2.87, "optB88-vdW": -3.21, "BEEF-vdW": -2.41}, {"member": "bare Ta(110)", "note": "At 4.35 molecules per nm².", "rev-vdW-DF2": -4.08, "r²SCAN+rVV10": -4.4, "optB88-vdW": -4.38, "BEEF-vdW": -3.78}, {"member": "bare TiN(100)", "note": "At 4.48 molecules per nm².", "rev-vdW-DF2": -2.83, "r²SCAN+rVV10": -3.21, "optB88-vdW": -3.25, "BEEF-vdW": -2.42}, {"member": "bare W(110)", "note": "At 4.72 molecules per nm².", "rev-vdW-DF2": -3.66, "r²SCAN+rVV10": -3.84, "optB88-vdW": -3.91, "BEEF-vdW": -3.15}]}, {"quantity": "the change of work function, in eV", "methods_and_checks": ["Plane-wave PAW DFT in VASP 6.6.1, at 0 K with no vibrations. rev-vdW-DF2 relaxed the structures, and r²SCAN+rVV10, optB88-vdW and BEEF-vdW are single points on those. Each member's value is that of its density nearest to close packing, of up to three, leaving out any so crowded that a sparser layer is over 0.1 eV lower per molecule and lower even per area, and if possible any with an unbound molecule. Its note gives that density, which also moves its values. These calculations missed our marks against measured monolayers, as their changes of work function are off by 69 to 87%, mostly too negative, and their energies are unchecked. A second, harder search of 55 random layers found a packing over 0.1 eV lower for 3 of them, by up to 0.3 eV (16%). It moved their changes of work function, which depend strongly on the packing, by about 0.14 eV (12%) on average, and by up to 1.6 eV."], "members": [{"member": "bare Ag(111)", "note": "At 3.47 molecules per nm².", "rev-vdW-DF2": 0.07, "r²SCAN+rVV10": 0.23, "optB88-vdW": 0.09, "BEEF-vdW": 0.37}, {"member": "bare Al(111)", "note": "At 4.84 molecules per nm². This slab is thin: in single points with six more planes, three layers bound 0.05 to 0.14 eV (3 to 4%) more weakly, and their changes of work function were up to 0.1 eV (8%) more negative. The molecules have pulled 1 Al a cell out of the face, so they may go on to etch it.", "rev-vdW-DF2": -1.83, "r²SCAN+rVV10": -1.92, "optB88-vdW": -1.78, "BEEF-vdW": -1.77}, {"member": "bare Au(111)", "note": "At 3.92 molecules per nm².", "rev-vdW-DF2": 0.03, "r²SCAN+rVV10": 0.29, "optB88-vdW": 0.09, "BEEF-vdW": 0.35}, {"member": "bare Co(0001)", "note": "At 4.76 molecules per nm².", "rev-vdW-DF2": -1.85, "r²SCAN+rVV10": -1.89, "optB88-vdW": -1.77, "BEEF-vdW": -1.59}, {"member": "bare Cu(100)", "note": "At 3.94 molecules per nm².", "rev-vdW-DF2": -0.09, "r²SCAN+rVV10": -0.02, "optB88-vdW": -0.04, "BEEF-vdW": 0.16}, {"member": "bare Cu(111)", "note": "At 4.55 molecules per nm².", "rev-vdW-DF2": -1.17, "r²SCAN+rVV10": -1.17, "optB88-vdW": -1.14, "BEEF-vdW": -0.94}, {"member": "bare Mo(110)", "note": "At 4.77 molecules per nm².", "rev-vdW-DF2": -1.33, "r²SCAN+rVV10": -1.3, "optB88-vdW": -1.27, "BEEF-vdW": -1.12}, {"member": "bare NiAl(110)", "note": "At 3.46 molecules per nm². The molecules have pulled 1 Al a cell out of the face, so they may go on to etch it.", "rev-vdW-DF2": -1.74, "r²SCAN+rVV10": -1.85, "optB88-vdW": -1.73, "BEEF-vdW": -1.65}, {"member": "bare Pt(111)", "note": "At 5.00 molecules per nm²."}, {"member": "bare Rh(111)", "note": "At 4.60 molecules per nm².", "rev-vdW-DF2": -1.18, "r²SCAN+rVV10": -0.95, "optB88-vdW": -1.11, "BEEF-vdW": -0.9}, {"member": "bare Ru(0001)", "note": "At 4.54 molecules per nm².", "rev-vdW-DF2": -1.24, "r²SCAN+rVV10": -1.1, "optB88-vdW": -1.16, "BEEF-vdW": -0.98}, {"member": "bare RuAl(110)", "note": "At 3.19 molecules per nm². The molecules have pulled 1 Al a cell out of the face, so they may go on to etch it.", "rev-vdW-DF2": -1.27, "r²SCAN+rVV10": -1.29, "optB88-vdW": -1.24, "BEEF-vdW": -1.17}, {"member": "bare Ta(110)", "note": "At 4.35 molecules per nm².", "rev-vdW-DF2": -2.16, "r²SCAN+rVV10": -2.36, "optB88-vdW": -2.09, "BEEF-vdW": -2.04}, {"member": "bare TiN(100)", "note": "At 4.48 molecules per nm².", "rev-vdW-DF2": 1.78, "r²SCAN+rVV10": 2.06, "optB88-vdW": 1.84, "BEEF-vdW": 1.96}, {"member": "bare W(110)", "note": "At 4.72 molecules per nm².", "rev-vdW-DF2": -1.74, "r²SCAN+rVV10": -1.76, "optB88-vdW": -1.68, "BEEF-vdW": -1.6}]}]}